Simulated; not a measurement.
{"material": "Pm-3m YMg(111) on Fm-3m ZrO₂(111)", "family": "metals on semiconductors and insulators", "design": {"substrate": "ZrO2 Fm-3m", "film": "YMg", "fit": 1}, "method": "One abrupt interface between two stoichiometric slabs in vacuum, at 0 K, with the film strained to the substrate. Indices are on the axes of each space group's standard setting. Each crystal was relaxed beforehand in r²SCAN+rVV10 in VASP. The learned potential PET-MAD ranked its faces and endings, and with D3 chose the arrangement, and but for magnetic metals and some other magnets set the film's thinning and inner displacements and each slab's far face, which DFT holds as they are. r²SCAN+rVV10 in our DFT code (PAW, 480 eV, dipole correction) relaxed up to 6 Å on each side of the interface, and the same atoms of each slab alone, for up to three pairs of endings. The values are those of the pair with the highest work of separation less the cost of its two cuts, which is the potential's less what the bare slabs gain in DFT. Band edges are those of the unstrained bulk crystals in HSE06, plus any spin–orbit shift from r²SCAN in VASP, lined up by the atoms' potentials in each slab's middle, and followed to the interface along any field there.", "check_against_measurements": {"summary": "The barriers were compared with published measurements on 249 pairs, whatever face was measured and with a pair's two barriers related by its measured gap, and were 0.45 eV off for electrons and 0.53 for holes (root mean square), with the largest misses on wide gaps. Their differences between two substrates under one metal beat predicting none, though for electrons only narrowly without the gaps of over 5 eV, but those between two metals on one substrate didn't: they were 0.44 eV off against 0.38, though 70% of those measured at 0.2 eV or more had the right sign. The works were compared with those of 62 pairs, mostly from liquid drops on ceramics or glass and then raised by 28% (the median by which the solid metals' calculated surface energies exceed their liquids' measured surface tensions), and were 0.76 J/m² too high on average, most of all on nitrides, SiC and diamond, and their differences were worse than predicting none (1.04 against 0.54 J/m²). The dipole is unchecked. Where two metals' barriers were calculated to differ by 0.65 eV or more, the measured difference was typically a third of that, so a ranking of metals is the calculation's, and may not hold in real contacts. The 25 electron barriers that were calculated at 0.6 eV or less, with 1.5 eV or more for holes, were 0.5 eV too low on average. About a fifth of the library was added after this comparison: most of its magnets, ordered alloys and semimetals, every crystal of over 24 atoms, and those with Pr, Nd or a noble gas. Eleven electron barriers with those metals, seven of them Cr's, were then 0.77 eV off, or 0.43 without Cr on BN, which was 2.2 eV too low. Three more were stopped unfinished.", "properties": {"electron barrier": {"bar": "missed, with an error in a change of substrate of 0.63 eV, against a bar of 0.40 and 1.31 for predicting no change", "least_change_taken_as_resolved": "0.65 eV"}, "hole barrier": {"bar": "missed, with an error in a change of substrate of 0.80 eV, against a bar of 0.40 and 1.71 for predicting no change", "least_change_taken_as_resolved": "0.8 eV"}}, "failed": {"a barrier's change between two metals on one substrate": "an error of 0.44 eV, against a bar of 0.40 and 0.38 for predicting no change", "work of separation": "an error in a change of 1.04 J/m², against a bar of 0.45 and 0.54 for predicting no change"}}, "known_limit": "Against measurements of liquid metals on crystals with a gap, this method's works of separation did worse than predicting no change. They are those of ideal, clean faces, and can be many times the measured ones, above all on diamond, SiC and nitrides. Our DFT code often warns that a k-mesh, which is shifted off Γ, lacks the crystal's symmetry. For 107 bulk crystals with that warning, the HSE06 gaps were within 0.1 eV of VASP's. Its effect on the slabs is untested.", "warnings": ["Nothing tests how far the two crystals would react in time, or whether this interface could be grown. Other faces, endings or oxygen contents can give very different values."], "substrate": {"formula": "ZrO2", "space_group": "Fm-3m", "lattice_lengths_A": [5.081, 5.081, 5.081], "face": "(111)", "cells_in_the_ending": 1, "outer_planes_before_relaxing": "O, Zr at 0.7 Å, O at 1.5 Å, O at 2.9 Å", "on_the_relaxed_bare_face": "each element's outermost atom lies at a depth of 0.0 Å for O and 0.8 Å for Zr", "hse06_gap_eV": 5.0, "r2scan_rvv10_gap_without_spin_orbit_coupling_eV": 3.89, "spin_orbit_coupling_included": true, "bare_ionisation_energy_eV": 7.88, "bare_electron_affinity_eV": 2.89}, "film": {"formula": "YMg", "space_group": "Pm-3m", "lattice_lengths_A": [3.802, 3.802, 3.802], "face": "(111)", "cells_in_the_ending": 1, "outer_planes_before_relaxing": "Mg, Y at 1.1 Å, Mg at 2.2 Å", "on_the_relaxed_bare_face": "each element's outermost atom lies at a depth of 0.0 Å for Mg and 1.0 Å for Y", "note": "The lattice lengths are the unstrained crystal's, and the bare levels the strained film's.", "bare_work_function_eV": 3.4}, "fit": "3 cells of YMg(111) on 7 of ZrO₂(111), with [11-2] along [2-31], in 78.2 Å² and 183 atoms; the film is strained by +2.1% and +2.1% in the plane and −0.4% along its normal", "values": {"electron_barrier_eV": 0.51, "hole_barrier_eV": 4.48, "work_of_separation_J_per_m2": 1.34, "shortest_distance_across_A": 2.0, "interface_dipole_eV": -0.0}, "standard_errors": {}, "definitions": {"electron_barrier_eV": "The substrate's conduction edge less the Fermi level.", "hole_barrier_eV": "The Fermi level less the substrate's valence edge.", "work_of_separation_J_per_m2": "The energy to part the interface into two relaxed slabs, with the film still strained.", "shortest_distance_across_A": "The shortest distance between an atom of the substrate and one of the film.", "interface_dipole_eV": "How far joining raises the film's levels against the substrate's, from where a common vacuum level puts them."}, "search": ["the learned potential PET-MAD, with D3's dispersion, relaxed 32 placings of 2 pairs of endings, and has a work of separation of 1.67 J/m² for this one", "ZrO₂ ends, before relaxing and in one cell of its face, in O, Zr at 0.7 Å, O at 1.5 Å, O at 2.9 Å", "YMg ends, before relaxing and in one cell of its face, in Mg, Y at 1.1 Å, Mg at 2.2 Å"], "other_endings": ["in the same DFT with YMg ending in Y, Mg at 1.1 Å, Y at 2.2 Å, which ranks 0.15 J/m² behind: electron barrier 0.33 eV, hole barrier 4.67 eV, dipole −0.37 eV and work of separation 1.19 J/m², with a bare work function of 2.85 eV for YMg and Y–O nearest across (its joined cell's furthest atom, of O, moved 0.85 Å; less sure, for charge in r²SCAN's own bands)"], "bonding": "shortest distance across 2.00 Å (Mg–O, the film's atom first); contacts within 1.17 times their covalent radii and 0.7 Å of both atoms' shortest: Mg–O 3.8 per nm² at 2.00–2.02 Å, Y–O 3.8 per nm² at 2.18–2.20 Å", "structure": {"cell_A": [[-1.796, 9.334, 0.0], [-7.185, -6.223, 0.0], [0.0, 0.0, 46.08]], "symbols": "O Zr O O Zr O O Zr O O Zr O O Zr O O Zr O O Zr O O Zr O O Zr O O Zr O O Zr O O Zr O O Zr O O Zr O O Zr O O Zr O O Zr O O Zr O O Zr O O Zr O O Zr O O Zr O O Zr O O Zr O O Zr O O Zr O O Zr O O Zr O O Zr O O Zr O O Zr O O Zr O O Zr O O Zr O O Zr O O Zr O O Zr O O Zr O O Zr O O Zr O O Zr O O Zr O O Zr O O Zr O O Zr O O Zr O O Zr O O Zr O O Zr O Y Mg Y Mg Y Mg Y Mg Y Mg Y Mg Y Mg Y Mg Y Mg Y Mg Y Mg Y Mg Y Mg Y Mg Y Mg Y Mg Y Mg Y Mg", "substrate_atoms": 147, "positions_from_the_learned_potential_A": [[-5.39, -1.04, 6.69], [-5.39, -3.12, 7.49], [-3.59, -2.08, 8.23], [-5.39, -3.11, 9.63], [-3.6, -2.08, 10.38], [-5.39, -1.04, 11.11], [-3.59, -2.07, 12.58], [-5.39, -1.04, 13.31], [-5.39, -3.11, 14.04], [-5.39, -1.04, 15.51], [-5.39, -3.11, 16.24], [-3.59, -2.07, 16.98], [-5.39, -3.11, 18.44], [-3.59, -2.07, 19.18], [-5.39, -1.04, 19.91], [-3.59, -2.06, 21.44], [-5.36, -1.01, 22.07], [-5.39, -3.11, 22.87], [-5.34, -1.03, 24.32], [-5.39, -3.11, 24.94], [-3.57, -2.15, 25.87], [-7.18, 2.07, 6.69], [-7.19, -0.01, 7.49], [-5.39, 1.04, 8.23], [-7.18, -0.0, 9.63], [-5.39, 1.03, 10.38], [-7.18, 2.07, 11.11], [-5.39, 1.04, 12.58], [-7.19, 2.07, 13.31], [-7.19, 0.0, 14.04], [-7.19, 2.07, 15.51], [-7.19, 0.0, 16.24], [-5.39, 1.04, 16.98], [-7.19, 0.0, 18.44], [-5.39, 1.04, 19.18], [-7.19, 2.07, 19.91], [-5.42, 1.03, 21.39], [-7.17, 2.08, 22.06], [-7.19, 0.0, 22.88], [-7.11, 2.11, 24.31], [-7.23, 0.01, 24.94], [-5.58, 0.92, 26.03], [-3.59, 2.07, 6.69], [-3.59, -0.01, 7.49], [-1.79, 1.04, 8.23], [-3.59, -0.0, 9.63], [-1.8, 1.03, 10.38], [-3.59, 2.07, 11.11], [-1.8, 1.04, 12.58], [-3.59, 2.07, 13.31], [-3.59, 0.0, 14.04], [-3.59, 2.07, 15.51], [-3.59, 0.0, 16.24], [-1.8, 1.04, 16.98], [-3.59, 0.0, 18.44], [-1.8, 1.04, 19.18], [-3.59, 2.07, 19.91], [-1.77, 1.02, 21.39], [-3.59, 2.07, 22.05], [-3.6, 0.09, 22.87], [-3.6, 2.08, 24.61], [-3.6, -0.02, 25.08], [-1.61, 0.94, 26.02], [-5.39, 5.19, 6.69], [-5.39, 3.1, 7.49], [-3.59, 4.15, 8.23], [-5.39, 3.11, 9.63], [-3.6, 4.15, 10.38], [-5.39, 5.18, 11.11], [-3.59, 4.15, 12.58], [-5.39, 5.19, 13.31], [-5.39, 3.11, 14.04], [-5.39, 5.19, 15.51], [-5.39, 3.11, 16.24], [-3.59, 4.15, 16.98], [-5.39, 3.11, 18.44], [-3.59, 4.15, 19.18], [-5.39, 5.19, 19.91], [-3.59, 4.18, 21.39], [-5.39, 5.15, 22.07], [-5.31, 3.08, 22.87], [-5.41, 5.14, 24.31], [-5.4, 3.14, 25.07], [-3.6, 4.37, 26.02], [-7.18, -4.15, 6.69], [-1.8, 9.33, 7.49], [-7.18, 4.15, 8.23], [-8.98, 3.11, 9.63], [-7.19, 4.15, 10.38], [-7.18, -4.15, 11.11], [-7.19, 4.15, 12.58], [-7.19, -4.15, 13.31], [-0.0, 0.0, 14.04], [-7.19, -4.15, 15.51], [-0.0, 0.0, 16.24], [-7.19, 4.15, 16.98], [-0.0, 0.0, 18.44], [-7.19, 4.15, 19.18], [-7.19, -4.15, 19.91], [-7.18, 4.14, 21.43], [-7.22, -4.13, 22.07], [-8.98, 3.1, 22.88], [-7.22, -4.1, 24.31], [-8.97, 3.07, 24.94], [-7.27, 4.17, 25.87], [-1.79, 5.19, 6.69], [-1.8, 3.1, 7.49], [-7.18, -2.08, 8.23], [-1.8, 3.11, 9.63], [-7.19, -2.08, 10.38], [-1.8, 5.18, 11.11], [-7.19, -2.07, 12.58], [-1.8, 5.19, 13.31], [-1.8, 3.11, 14.04], [-1.8, 5.19, 15.51], [-1.8, 3.11, 16.24], [-7.19, -2.07, 16.98], [-1.8, 3.11, 18.44], [-7.19, -2.07, 19.18], [-1.8, 5.19, 19.91], [-7.19, -2.07, 21.44], [-1.81, 5.17, 22.05], [-1.86, 3.06, 22.87], [-1.8, 5.11, 24.31], [-1.77, 3.11, 25.07], [-7.12, -2.01, 25.87], [-1.79, -1.04, 6.69], [-3.59, 6.21, 7.49], [-1.79, 7.26, 8.23], [-3.59, 6.22, 9.63], [-1.8, 7.26, 10.38], [-1.8, -1.04, 11.11], [-1.8, 7.26, 12.58], [-1.8, -1.04, 13.31], [-3.59, 6.22, 14.04], [-1.8, -1.04, 15.51], [-3.59, 6.22, 16.24], [-1.8, 7.26, 16.98], [-3.59, 6.22, 18.44], [-1.8, 7.26, 19.18], [-1.8, -1.04, 19.91], [-1.8, 7.26, 21.42], [-1.81, -1.02, 22.06], [-3.59, 6.23, 22.88], [-1.86, -0.99, 24.31], [-3.56, 6.26, 24.94], [-1.8, 7.26, 25.71], [-3.59, 2.08, 39.39], [-0.59, 1.04, 38.5], [-2.99, -1.03, 37.45], [-3.59, 2.08, 36.27], [-0.6, 1.05, 35.22], [-3.0, -1.03, 34.14], [-3.59, 2.09, 33.04], [-0.65, 1.13, 31.74], [-2.9, -1.11, 30.85], [-3.58, 2.09, 30.19], [-1.57, 1.03, 28.18], [-3.51, -1.89, 27.85], [-5.39, -3.11, 39.39], [-4.19, 5.19, 38.5], [-6.58, 3.12, 37.45], [-5.39, -3.1, 36.27], [-4.2, 5.19, 35.22], [-6.59, 3.12, 34.14], [-5.39, -3.1, 33.04], [-4.22, 5.11, 31.74], [-6.7, 3.08, 30.86], [-5.39, -3.1, 29.84], [-3.69, 4.35, 28.18], [-7.07, 3.99, 27.85], [-1.8, 7.26, 39.39], [-5.98, 0.01, 38.5], [-1.2, 4.15, 37.45], [-1.8, 7.27, 36.27], [-5.99, 0.01, 35.22], [-1.2, 4.16, 34.14], [-1.8, 7.27, 33.04], [-5.89, 0.03, 31.76], [-1.16, 4.29, 30.85], [-1.8, 7.28, 29.43], [-5.51, 0.84, 28.19], [-7.38, -2.1, 27.85]], "relaxed_positions_A": [[-5.39, -1.04, 6.69], [-5.39, -3.12, 7.49], [-3.59, -2.08, 8.23], [-5.39, -3.11, 9.63], [-3.6, -2.08, 10.38], [-5.39, -1.04, 11.11], [-3.59, -2.07, 12.58], [-5.39, -1.04, 13.31], [-5.39, -3.11, 14.04], [-5.39, -1.04, 15.51], [-5.39, -3.11, 16.24], [-3.59, -2.07, 16.98], [-5.39, -3.11, 18.44], [-3.59, -2.07, 19.18], [-5.39, -1.04, 19.91], [-3.6, -2.13, 21.41], [-5.35, -1.0, 22.14], [-5.43, -3.08, 22.91], [-5.25, -0.95, 24.32], [-5.38, -3.08, 24.98], [-3.59, -2.24, 25.88], [-7.18, 2.07, 6.69], [-7.19, -0.01, 7.49], [-5.39, 1.04, 8.23], [-7.18, -0.0, 9.63], [-5.39, 1.03, 10.38], [-7.18, 2.07, 11.11], [-5.39, 1.04, 12.58], [-7.19, 2.07, 13.31], [-7.19, 0.0, 14.04], [-7.19, 2.07, 15.51], [-7.19, 0.0, 16.24], [-5.39, 1.04, 16.98], [-7.19, 0.0, 18.44], [-5.39, 1.04, 19.18], [-7.19, 2.07, 19.91], [-5.48, 1.03, 21.37], [-7.2, 2.05, 22.09], [-7.23, -0.04, 22.93], [-7.11, 2.12, 24.27], [-7.23, 0.0, 25.01], [-5.59, 1.01, 26.04], [-3.59, 2.07, 6.69], [-3.59, -0.01, 7.49], [-1.79, 1.04, 8.23], [-3.59, -0.0, 9.63], [-1.8, 1.03, 10.38], [-3.59, 2.07, 11.11], [-1.8, 1.04, 12.58], [-3.59, 2.07, 13.31], [-3.59, 0.0, 14.04], [-3.59, 2.07, 15.51], [-3.59, 0.0, 16.24], [-1.8, 1.04, 16.98], [-3.59, 0.0, 18.44], [-1.8, 1.04, 19.18], [-3.59, 2.07, 19.91], [-1.72, 1.02, 21.34], [-3.56, 2.05, 22.1], [-3.59, 0.06, 22.64], [-3.55, 2.04, 24.51], [-3.61, 0.04, 25.37], [-1.61, 0.9, 26.06], [-5.39, 5.19, 6.69], [-5.39, 3.1, 7.49], [-3.59, 4.15, 8.23], [-5.39, 3.11, 9.63], [-3.6, 4.15, 10.38], [-5.39, 5.18, 11.11], [-3.59, 4.15, 12.58], [-5.39, 5.19, 13.31], [-5.39, 3.11, 14.04], [-5.39, 5.19, 15.51], [-5.39, 3.11, 16.24], [-3.59, 4.15, 16.98], [-5.39, 3.11, 18.44], [-3.59, 4.15, 19.18], [-5.39, 5.19, 19.91], [-3.62, 4.21, 21.36], [-5.38, 5.16, 22.09], [-5.28, 3.05, 22.87], [-5.38, 5.14, 24.22], [-5.38, 3.14, 24.99], [-3.76, 4.32, 26.05], [-7.18, -4.15, 6.69], [-1.8, 9.33, 7.49], [-7.18, 4.15, 8.23], [-8.98, 3.11, 9.63], [-7.19, 4.15, 10.38], [-7.18, -4.15, 11.11], [-7.19, 4.15, 12.58], [-7.19, -4.15, 13.31], [0.0, 0.0, 14.04], [-7.19, -4.15, 15.51], [0.0, 0.0, 16.24], [-7.19, 4.15, 16.98], [0.0, 0.0, 18.44], [-7.19, 4.15, 19.18], [-7.19, -4.15, 19.91], [-7.16, 4.14, 21.44], [-7.24, -4.1, 22.13], [-9.0, 3.09, 22.89], [-7.28, -4.12, 24.33], [-9.0, 3.07, 24.96], [-7.17, 4.18, 25.81], [-1.79, 5.19, 6.69], [-1.8, 3.1, 7.49], [-7.18, -2.08, 8.23], [-1.8, 3.11, 9.63], [-7.19, -2.08, 10.38], [-1.8, 5.18, 11.11], [-7.19, -2.07, 12.58], [-1.8, 5.19, 13.31], [-1.8, 3.11, 14.04], [-1.8, 5.19, 15.51], [-1.8, 3.11, 16.24], [-7.19, -2.07, 16.98], [-1.8, 3.11, 18.44], [-7.19, -2.07, 19.18], [-1.8, 5.19, 19.91], [-7.17, -2.07, 21.38], [-1.8, 5.14, 22.11], [-1.85, 3.08, 22.74], [-1.86, 5.02, 24.38], [-1.79, 3.07, 25.28], [-7.05, -2.0, 25.81], [-1.79, -1.04, 6.69], [-3.59, 6.21, 7.49], [-1.79, 7.26, 8.23], [-3.59, 6.22, 9.63], [-1.8, 7.26, 10.38], [-1.8, -1.04, 11.11], [-1.8, 7.26, 12.58], [-1.8, -1.04, 13.31], [-3.59, 6.22, 14.04], [-1.8, -1.04, 15.51], [-3.59, 6.22, 16.24], [-1.8, 7.26, 16.98], [-3.59, 6.22, 18.44], [-1.8, 7.26, 19.18], [-1.8, -1.04, 19.91], [-1.76, 7.26, 21.37], [-1.83, -1.01, 22.12], [-3.53, 6.26, 22.88], [-1.94, -0.97, 24.32], [-3.58, 6.26, 24.96], [-1.8, 7.27, 25.6], [-3.51, 2.09, 39.36], [-0.51, 1.05, 38.47], [-2.91, -1.02, 37.43], [-3.51, 2.09, 36.24], [-0.52, 1.06, 35.2], [-2.91, -1.02, 34.11], [-3.51, 2.1, 33.02], [-0.6, 1.14, 31.77], [-2.81, -1.18, 30.88], [-3.57, 2.08, 30.19], [-1.53, 1.04, 28.24], [-3.43, -1.87, 27.84], [-5.31, -3.1, 39.36], [-4.1, 5.2, 38.47], [-6.5, 3.13, 37.43], [-5.31, -3.09, 36.24], [-4.11, 5.2, 35.2], [-6.51, 3.13, 34.11], [-5.31, -3.09, 33.02], [-4.13, 5.08, 31.8], [-6.67, 3.11, 30.79], [-5.36, -3.08, 29.78], [-3.7, 4.39, 28.23], [-7.15, 3.95, 27.8], [-1.71, 7.27, 39.36], [-5.9, 0.02, 38.47], [-1.11, 4.16, 37.43], [-1.71, 7.28, 36.24], [-5.91, 0.02, 35.2], [-1.12, 4.17, 34.11], [-1.72, 7.28, 33.02], [-5.8, 0.05, 31.78], [-1.07, 4.33, 30.86], [-1.75, 7.25, 29.25], [-5.47, 0.73, 28.22], [-7.42, -2.07, 27.8]], "largest_force_eV_per_A": 0.073}, "run_times": ["structure search with the learned potential PET-MAD and D3 (183 atoms): 509 s on 16 vCPUs (AMD EPYC).", "r²SCAN+rVV10 potentials and edges of a bulk crystal in our DFT code (3 atoms): 3 s on 16 vCPUs (AMD EPYC).", "HSE06 band edges of a bulk crystal in our DFT code (3 atoms): 7 s on 16 vCPUs (Intel Xeon).", "r²SCAN+rVV10 relaxation of a slab in our DFT code, 5 runs (36 to 183 atoms): 14 to 1,150 s each on 16 vCPUs (AMD EPYC, Intel Xeon).", "r²SCAN+rVV10 single point of a slab in our DFT code, 5 runs (36 to 183 atoms): 26 to 755 s each on 16 vCPUs (AMD EPYC, Intel Xeon)."]}